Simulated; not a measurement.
{"formula": "Ca3PtGe3", "space_group": "C2/m", "property": "Bader charges", "method": {"name": "r²SCAN, with Bader's analysis of the density", "program": "our DFT code", "known_error": "In our tests on over 100 crystals, our DFT code's and VASP's mean charges of an element differed by 0.01 e in the median, and by about 0.3 e at most, in perchlorates, where our DFT code's match a calculation with all the electrons."}, "notes": ["Sites are numbered by element in the order of the structure's list, and are given only where an element's atoms differ by 0.05 e or more.", "A Bader charge is not an oxidation state: in a salt it's usually smaller, and in an alloy it also counts how the atoms share the space.", "Our own script averages the atoms' charges, and gives any maximum of the density on a bond between two like atoms of a non-metal or metalloid to those atoms.", "Electrons between the atoms, as in an electride, count as an atom's unless the density has a maximum there.", "The values leave out spin–orbit coupling."], "values": {"mean_charges_e": {"Ca": 1.37, "Pt": -1.37, "Ge": -0.91}, "charges_of_unlike_sites_e": {"Ge1": -0.23, "Ge2": -1.33, "Ge3": -1.19}, "mean_basin_volumes_Å3": {"Ca": 14.3, "Pt": 27.9, "Ge": 28.8}}, "structure": {"cell": {"a": 10.68, "b": 4.419, "c": 14.225, "beta": 110.38}, "sites": [["Ca", "4i", 0.0345, 0, 0.3815], ["Ca", "4i", 0.1009, 0, 0.922], ["Ca", "4i", 0.2442, 0, 0.2318], ["Pt", "4i", 0.2486, 0, 0.608], ["Ge", "4i", 0.361, 0, 0.4615], ["Ge", "4i", 0.3916, 0, 0.9238], ["Ge", "4i", 0.4606, 0, 0.7677]], "relaxed_in": "r²SCAN", "starting_structure": "a guess, made by putting other elements into another crystal's structure, and relaxing or resizing it with learned potentials"}, "ground_state": {"method": "r²SCAN", "program": "our DFT code", "energy_above_hull_meV_per_atom": 0, "magnetic_order": "none"}, "run_times": {"this_property": ["Our DFT code, r²SCAN single point with Bader charges (14 atoms, 288 k-points): 17 s on 16 vCPUs (AMD EPYC)."]}}